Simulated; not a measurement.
{"series": "Reactions of TaH(CH3)3Cl in the gas: exchange at Ta–Cl", "what_changes": "the other molecule", "about": "These values are gathered from the members' own records, and the series may have further members that aren't given here. A pair of members is compared in the methods that have both. The methods disagree on it if two put it in opposite orders, each by more than any stated margin, and it's otherwise too close to tell if one is within that margin. Signs are counted likewise. A percentage is null where the mean size is within the margin. Agreement between methods doesn't show that they're right.", "quantities": [{"quantity": "the reaction's enthalpy at 298 K, in kJ/mol", "methods_and_checks": ["Single points in def2-TZVPD in PySCF, on ωB97X-D3(BJ) structures (or in a few cases ωB97X-V's) that the learned potential OrbMol-v2 proposed, with harmonic thermal terms. Each is one reaction of free molecules in the gas, which was listed by rule, and the pair may react faster in another way. Against measurements on small molecules, ωB97M-V missed three of our five marks. Its reaction enthalpies are off by 7 kJ/mol on average (8%) in 27 cases with no transition metal, which passed, and by 20 (24%) in 14 with one, which missed. Its 16 rates of abstraction are off threefold on average, which passed. Its 12 other rates are off twentyfold, and their changes between like cases by 106%, which missed. The worst are its only two of transition metals: Ti(NMe2)4 with NH3 is ten million times too slow, for no known reason, and Fe(CO)4 with H2, which changes spin, 20,000 times too fast. Its 20 activation energies are off by 7 kJ/mol (42%), which missed. In that order CCSD(T), which lacks that Ti case, is off by 6%, 16%, elevenfold, eightfold and 21%. Four more cases have no calculated rate. Nearly all the rates are of silanes and germanes, and none is of Mo, W, Ru, Rh or Ir, nor of an exchange between centres, a silylation, an addition to an oxo or a transfer of O."], "members": [{"member": "TaH(CH3)3Cl + AlH3 → TaH2(CH3)3 + AlH2Cl", "note": "Its own record has doubts.", "ωB97M-V": 13.7, "PW6B95-D3(BJ)": 17.0, "PBE0-D3(BJ)": 15.9, "r²SCAN-D4": 16.0}, {"member": "TaH(CH3)3Cl + BH3 → TaH2(CH3)3 + BH2Cl", "note": "Its own record has doubts.", "ωB97M-V": 78.0, "PW6B95-D3(BJ)": 78.7, "PBE0-D3(BJ)": 76.1, "r²SCAN-D4": 80.0}, {"member": "TaH(CH3)3Cl + H2 → TaH2(CH3)3 + HCl", "ωB97M-V": 164.5, "PW6B95-D3(BJ)": 170.4, "PBE0-D3(BJ)": 165.4, "r²SCAN-D4": 175.1}, {"member": "TaH(CH3)3Cl + SiH4 → TaH2(CH3)3 + SiH3Cl", "ωB97M-V": 90.0, "PW6B95-D3(BJ)": 94.3, "PBE0-D3(BJ)": 92.3, "r²SCAN-D4": 96.1}], "agreement": {"margin": 4.0, "all methods": {"on_each_member's_sign": {"agree": 4, "disagree": 0}, "on_each_pair's_order": {"agree": 6, "disagree": 0}}, "PW6B95-D3(BJ) against ωB97M-V": {"on_each_member's_sign": {"agree": 4, "disagree": 0}, "on_each_pair's_order": {"agree": 6, "disagree": 0}, "mean_difference": 3.55, "mean_absolute_difference_as_percent_of_the_mean_size": 4.1, "mean_absolute_difference_in_changes_between_members_as_percent_of_their_mean_size": 3.6}, "PBE0-D3(BJ) against ωB97M-V": {"on_each_member's_sign": {"agree": 4, "disagree": 0}, "on_each_pair's_order": {"agree": 6, "disagree": 0}, "mean_difference": 0.875, "mean_absolute_difference_as_percent_of_the_mean_size": 2.1, "mean_absolute_difference_in_changes_between_members_as_percent_of_their_mean_size": 3.0}, "r²SCAN-D4 against ωB97M-V": {"on_each_member's_sign": {"agree": 4, "disagree": 0}, "on_each_pair's_order": {"agree": 6, "disagree": 0}, "mean_difference": 5.25, "mean_absolute_difference_as_percent_of_the_mean_size": 6.1, "mean_absolute_difference_in_changes_between_members_as_percent_of_their_mean_size": 6.4}}}]}